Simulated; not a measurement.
{"property": "segregation of a dopant, solute or vacancy to a planar fault", "host": "SiC", "host_structure": "zinc-blende", "fault": "coherent twin boundary on (1 1 1)", "guest": "Bi on a site of Si, at a charge of +1", "series": ["Guests on sites of Si at the coherent twin boundary on (1 1 1) in zinc-blende SiC"], "definition": "A segregation energy is that of the cell with the guest at a site, less that with it at the reference, 8.5 Å from the fault's middle. A negative one means that the fault binds the guest. The twin is a rotated one, which keeps the crystal's polarity. The cell has a uniform background of opposite charge, and no free carriers. The record is for this charge alone, which needn't be the stable one. The fault is polar: in r²SCAN an electron's potential energy steps by +0.128 eV across it, as the height rises towards the cation face. So a positive guest lies 0.128 eV higher anywhere below the fault, until free carriers screen the step. Its energies are shifted to count from the crystal on the other side, with the repeated cell's own field taken out. Every method takes r²SCAN's step, so they agree more than they otherwise would.", "method": "r²SCAN, with plane waves and PAW, in a fixed periodic cell of 336 sites, in which the faults lie 18 Å apart and the guest 10.7 Å from its images. The learned potential PET-MAD, which knows no charge, relaxed 24 starts, with the guest or its neighbours pushed off each site. r²SCAN relaxed every atom, from each ideal site, shaken and without symmetry. The plane waves faded out smoothly about a cutoff of 390 eV, with Gaussian smearing of 0.01 eV, and energies are taken to zero width. The k-mesh was 2×2×1, shifted off Γ. The DFT code's search for lower electronic states ran on each final structure, and included magnetic ones. HSE06 and PBEsol repeated the main sites as single points on r²SCAN's structures, at 390 and 390 eV. The structures were scaled by 1.000 for PBEsol, which brings the pure host to that functional's own volume. There is no spin–orbit coupling, and no vibration or temperature. Neighbours are listed out to 2.30 Å, or to 1.22 times the nearest one's distance if that is more.", "known_errors": "No segregation energy has been checked against a measurement. Wider or longer cells moved ten guests' energies by 0.003 eV (3%) on average, and at most by 0.019. A search with about three times the starts, and harder shakes, changed one of 32 cases drawn at random by over 0.01 eV: an interstitial H, by 0.08. None of those guests had a lone pair.", "segregation_energy_on_the_site_nearest_the_fault's_middle_eV": {"r2SCAN": 0.058, "HSE06": 0.066, "PBEsol": 0.065}, "agreement": "The methods agree on the sign. They span 0.008, or 13% of their mean size.", "lowest_site_near_the_fault": {"height_ang": 4.09, "segregation_energy_eV": {"r2SCAN": 0.0, "HSE06": -0.003, "PBEsol": 0.003}}, "sites": [{"height_ang": -0.95, "segregation_energy_eV": {"r2SCAN": 0.058, "HSE06": 0.066, "PBEsol": 0.065}, "r2SCAN": {"without_the_guest": {"stacking": "hexagonal", "neighbours_ang": "3 C at 1.888, 1 C at 1.893", "bader_charge_e": 2.88}, "neighbours_ang": "4 C at 2.142", "move_off_the_site_ang": 0.01, "bader_charge_e": 1.38, "gap_on_a_mesh_that_misses_the_band_edges_eV": 1.99}}, {"height_ang": 1.57, "segregation_energy_eV": {"r2SCAN": 0.068, "HSE06": 0.071, "PBEsol": 0.075}, "r2SCAN": {"without_the_guest": {"stacking": "cubic", "neighbours_ang": "4 C at 1.885", "bader_charge_e": 2.9}, "neighbours_ang": "4 C at 2.137", "move_off_the_site_ang": 0.02, "bader_charge_e": 1.43, "gap_on_a_mesh_that_misses_the_band_edges_eV": 1.98}}, {"height_ang": -3.47, "segregation_energy_eV": {"r2SCAN": 0.141}, "r2SCAN": {"without_the_guest": {"stacking": "cubic", "neighbours_ang": "4 C at 1.886", "bader_charge_e": 2.89}, "neighbours_ang": "4 C at 2.139", "move_off_the_site_ang": 0.0, "bader_charge_e": 1.39, "gap_on_a_mesh_that_misses_the_band_edges_eV": 1.92}}, {"height_ang": 4.09, "segregation_energy_eV": {"r2SCAN": 0.0, "HSE06": -0.003, "PBEsol": 0.003}, "r2SCAN": {"without_the_guest": {"stacking": "cubic", "neighbours_ang": "4 C at 1.886", "bader_charge_e": 2.89}, "neighbours_ang": "4 C at 2.140", "move_off_the_site_ang": 0.0, "bader_charge_e": 1.39, "gap_on_a_mesh_that_misses_the_band_edges_eV": 1.93}}, {"height_ang": 6.6, "segregation_energy_eV": {"r2SCAN": 0.001}, "r2SCAN": {"without_the_guest": {"stacking": "cubic", "neighbours_ang": "4 C at 1.886", "bader_charge_e": 2.89}, "neighbours_ang": "4 C at 2.140", "move_off_the_site_ang": 0.0, "bader_charge_e": 1.39, "gap_on_a_mesh_that_misses_the_band_edges_eV": 1.88}}, {"height_ang": -8.5, "role": "the reference", "stands_at_eV": 0.128, "r2SCAN": {"without_the_guest": {"stacking": "cubic", "neighbours_ang": "4 C at 1.886", "bader_charge_e": 2.89}, "neighbours_ang": "4 C at 2.140", "move_off_the_site_ang": 0.0, "bader_charge_e": 1.39, "gap_on_a_mesh_that_misses_the_band_edges_eV": 1.87}}], "clean_fault_r2SCAN": {"energy_mJ_per_m2": -2.4, "expansion_along_the_normal_ang": 0.007, "volume_for_each_site_ang3": 10.34}, "perfect_crystal_r2SCAN": {"space_group": "F-43m (216)", "unstrained_cell_to_which_the_indices_refer": {"a_ang": 4.356, "b_ang": 4.356, "c_ang": 4.356, "alpha": 90.0, "beta": 90.0, "gamma": 90.0}, "bulk_modulus_at_fixed_shape_and_sites_GPa": 227, "unstrained_gap_eV": 1.72}, "structures_r2SCAN": {"about": "The atoms are those nearest the guest, in Å from it, with z along the fault's normal.", "cell_ang": [[9.241, -5.336, 0.0], [0.0, 10.671, 0.0], [0.0, 0.0, 35.227]], "at_a_height_of_-0.95_ang": ["Bi 0.000 0.000 0.000", "C 1.744 1.007 -0.729", "C 0.000 -2.014 -0.729", "C -1.744 1.007 -0.729", "C 0.000 0.000 2.145", "Si 1.583 2.725 -0.005", "Si 3.151 0.008 -0.005", "Si -1.569 -2.733 -0.005", "Si 1.569 -2.733 -0.005", "Si -3.151 0.008 -0.005", "Si -1.582 2.725 -0.005", "Si 1.580 0.912 2.591", "Si 0.000 -1.824 2.591", "Si -1.580 0.912 2.591", "Si 1.577 0.910 -2.599", "Si 0.000 -1.821 -2.599", "Si -1.577 0.910 -2.599"], "at_the_reference": ["Bi 0.000 0.000 0.000", "C 1.744 1.007 -0.720", "C 0.000 -2.014 -0.720", "C -1.744 1.007 -0.720", "C 0.000 0.000 2.142", "Si 1.578 2.729 -0.002", "Si 3.152 0.002 -0.002", "Si -1.574 -2.731 -0.002", "Si 1.574 -2.731 -0.002", "Si -3.152 0.002 -0.002", "Si -1.578 2.729 -0.002", "Si -1.579 -0.911 2.586", "Si 1.579 -0.911 2.586", "Si 0.000 1.823 2.586", "Si 1.578 0.911 -2.592", "Si 0.000 -1.822 -2.592", "Si -1.578 0.911 -2.592"]}, "run_times": ["r²SCAN relaxation of the perfect crystal, in the DFT code (2 atoms): 8 s on 8 vCPUs (AMD EPYC).", "r²SCAN relaxation of a fault, with single points of it and of the perfect crystal, in the DFT code, 2 runs (28 to 56 atoms): 40 to 128 s each on 16 vCPUs (AMD EPYC).", "a search of a guest's sites and forms on the learned potential PET-MAD (336 atoms): 285 s on 16 vCPUs (AMD EPYC).", "r²SCAN runs of the wide cell without a guest, in the DFT code, 2 runs (336 atoms): 31 to 84 s each on 16 vCPUs (AMD EPYC, AMD EPYC 9755).", "r²SCAN relaxation and single point of a guest at one site, in the DFT code, 6 runs (336 atoms): 228 to 836 s each on 16 vCPUs (AMD EPYC, Intel Xeon).", "HSE06 single points on r²SCAN's structures, in the DFT code (336 atoms): 1,771 s on 32 vCPUs (Intel Xeon).", "PBEsol search for the perfect crystal's volume, in the DFT code (2 atoms): 3 s on 8 vCPUs (AMD EPYC).", "PBEsol single points on r²SCAN's structures, in the DFT code, 4 runs (336 atoms): 179 to 282 s each on 16 vCPUs (AMD EPYC 9755, Intel Xeon 6975P-C, Intel Xeon Platinum 8488C)."]}